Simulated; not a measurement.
{"formula": "ZrTiIr2", "space_group": "Cmcm", "property": "plasma frequency and Fermi velocity", "method": {"name": "r²SCAN", "program": "The DFT code and BoltzTraP2 26.3.1", "known_error": "In our tests on 28 metals, its plasma frequencies missed the measured ones by 13% in the median and were mostly too high, most of all in the magnets Fe and FeSn, at 1.7 and 2.6 times the measured."}, "notes": ["BoltzTraP2 interpolated the bands from 709 irreducible k-points. The sums over the Fermi surface are at 300 K, without spin–orbit coupling. The plasma frequency is Drude's, unscreened. All electrons are taken to have one mean free path λ, which isn't calculated. Correlations that make electrons heavier are left out."], "values": {"plasma_frequency_eV": 3.06, "rms_fermi_velocity_1e5_m_per_s": 3.86, "resistivity_times_mean_free_path_1e-16_ohm_m2": 22.4, "lowest_plasma_frequency_eV": 1.55, "highest_plasma_frequency_eV": 4.17, "resistivity_times_mean_free_path_along_best_axis_1e-16_ohm_m2": 11.6, "resistivity_times_mean_free_path_along_worst_axis_1e-16_ohm_m2": 93.0}, "structure": {"cell": {"a": 3.181, "b": 19.204, "c": 4.366}, "sites": [["Zr", "4c", 0, 0.1927, 0.25], ["Ti", "4c", 0, 0.9431, 0.25], ["Ir", "4c", 0, 0.3375, 0.25], ["Ir", "4c", 0, 0.5542, 0.25]], "relaxed_in": "r²SCAN", "starting_structure": "a guess, made by putting other elements into another crystal's structure, and relaxing or resizing it with learned potentials"}, "ground_state": {"method": "r²SCAN", "program": "dft", "energy_above_hull_meV_per_atom": 0, "magnetic_order": "none"}, "notes_on_the_results": {"notes": ["The plasma frequency is 4.17 eV along a, 2.88 along c and 1.55 along b, with a root mean square of 3.06. On their own k-mesh, these sums have 0.40 states per eV and atom at the Fermi level.", "The resistivity times λ is 11.6 × 10⁻¹⁶ Ω m² along a, 26.8 along c and 93.0 along b, with a harmonic mean of 22.4."]}, "run_times": {"this_property": ["r²SCAN single point with band energies (8 atoms, 384 k-points, bands at 112 k-points): 21 s on 4 vCPUs (AMD EPYC).", "r²SCAN single point with band energies, 4 runs (8 atoms, 384 k-points): from 9 s (bands at 307 k-points) to 14 s (bands at 709 k-points) on 16 vCPUs (AMD EPYC), summing to 45 s.", "BoltzTraP2, band interpolation and Boltzmann transport, 3 runs (8 atoms): from 4 s (6 bands, 112 irreducible k-points) to 7 s (8 bands, 709 irreducible k-points) on 4 vCPUs, summing to 16 s.", "Together these used 14 vCPU-minutes."]}}